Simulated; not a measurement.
{"series": "Competing phases: a (001) superlattice of rutile TiO₂ and another oxide, with 2 and 1 planes of cations in turn, stress-free", "what_changes": "that oxide", "about": "These values are gathered from the members' own records, and the series may have further members that aren't given here. A pair of members is compared in the methods that have both. The methods disagree on it if two put it in opposite orders, each by more than any stated margin, and it's otherwise too close to tell if one is within that margin. Signs are counted likewise. A percentage is null where the mean size is within the margin. Agreement between methods doesn't show that they're right.", "quantities": [{"quantity": "its energy over the compounds into which it could split, in meV per formula unit", "methods_and_checks": ["DFT in VASP at 0 K, in small ordered cells, from structures that the learned potential PET-MAD proposed. Each functional has its own relaxations, but for HSE06, which is on the r²SCAN+rVV10 structures. For such cells it has no check against measurements."], "members": [{"member": "GeO₂", "r²SCAN+rVV10": 73.0, "PBEsol": 69.9, "LDA": 76.8, "HSE06": 75.4}, {"member": "SnO₂", "r²SCAN+rVV10": 87.7, "PBEsol": 93.3, "LDA": 99.7, "HSE06": 86.2}], "agreement": {"margin": 1.5, "all methods": {"on_each_member's_sign": {"agree": 2, "disagree": 0}, "on_each_pair's_order": {"agree": 1, "disagree": 0}}, "PBEsol against r²SCAN+rVV10": {"on_each_member's_sign": {"agree": 2, "disagree": 0}, "on_each_pair's_order": {"agree": 1, "disagree": 0}, "mean_difference": 1.25, "mean_absolute_difference_as_percent_of_the_mean_size": 5.4, "mean_absolute_difference_in_changes_between_members_as_percent_of_their_mean_size": 59.2}, "LDA against r²SCAN+rVV10": {"on_each_member's_sign": {"agree": 2, "disagree": 0}, "on_each_pair's_order": {"agree": 1, "disagree": 0}, "mean_difference": 7.9, "mean_absolute_difference_as_percent_of_the_mean_size": 9.8, "mean_absolute_difference_in_changes_between_members_as_percent_of_their_mean_size": 55.8}, "HSE06 against r²SCAN+rVV10": {"on_each_member's_sign": {"agree": 2, "disagree": 0}, "on_each_pair's_order": {"agree": 1, "disagree": 0}, "mean_difference": 0.45, "mean_absolute_difference_as_percent_of_the_mean_size": 2.4, "mean_absolute_difference_in_changes_between_members_as_percent_of_their_mean_size": 26.5}}}]}